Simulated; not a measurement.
{"material": "P2₁/m Zn₃Mo₂O₉(10-2) on Pnma Sr₃GeO(010)", "family": "junctions of semiconductors and insulators", "design": {"substrate": "Sr3GeO", "film": "Zn3Mo2O9", "fit": 1}, "method": "One abrupt interface between two stoichiometric slabs in vacuum, at 0 K, with the film strained to the substrate. Indices are on the axes of each space group's standard setting. Each crystal was relaxed beforehand in r²SCAN+rVV10 in VASP. The learned potential PET-MAD ranked its faces and endings, and with D3 chose the arrangement, and but for magnetic metals and some other magnets set the film's thinning and inner displacements and each slab's far face, which DFT holds as they are. r²SCAN+rVV10 in our DFT code (PAW, 480 eV, dipole correction) relaxed up to 6 Å on each side of the interface, and the same atoms of each slab alone, for up to three pairs of endings. The values are those of the pair with the highest work of separation less the cost of its two cuts, which is the potential's less what the bare slabs gain in DFT. Band edges are those of the unstrained bulk crystals in HSE06, plus any spin–orbit shift from r²SCAN in VASP, lined up by the atoms' potentials in each slab's middle, and followed to the interface along any field there.", "check_against_measurements": {"summary": "The valence offsets were compared with published measurements on 103 pairs, whatever face was measured, and the conduction offsets on 40, many of them derived from measured gaps. They were 0.91 and 0.93 eV off (root mean square). Half of the valence offsets were within 0.38 eV, but 19 missed by over 1 eV, and the worst by 3.9 eV. Sorted afterwards, those with a face that is said to be made neutral by a partly filled plane, or with a warning of a field, did no better than predicting no change, and those with a gap of over 6 eV were about 1.2 eV off. The work and the dipole are unchecked. About a fifth of the library was added after this comparison: most of its magnets, ordered alloys and semimetals, every crystal of over 24 atoms, and those with Pr, Nd or a noble gas.", "properties": {"valence offset": {"bar": "missed, with a mean error in a change of 0.92 eV, against a bar of 0.35 and 1.76 for predicting no change", "least_change_taken_as_resolved": "0.95 eV"}, "conduction offset": {"bar": "missed, with a mean error in a change of 0.70 eV, against a bar of 0.35 and 1.42 for predicting no change", "least_change_taken_as_resolved": "0.95 eV"}}}, "warnings": ["Only those faces of Zn₃Mo₂O₉ that have small cells were tried, so it may have one of lower energy.", "Nothing tests how far the two crystals would react in time, or whether this interface could be grown. Other faces, endings or oxygen contents can give very different values."], "caution": "Some of these results are doubtful; see the notes after them.", "substrate": {"formula": "Sr3GeO", "space_group": "Pnma", "lattice_lengths_A": [7.117, 10.069, 7.128], "face": "(010)", "cells_in_the_ending": 1, "outer_planes_before_relaxing": "Sr₂O, Sr₂Ge₂ at 2.5 Å (the cut goes through a plane of Sr₄O₂, and leaves it partly filled, with Sr₂O)", "on_the_relaxed_bare_face": "each element's outermost atom lies at a depth of 0.0 Å for Sr, 0.3 Å for O and 2.8 Å for Ge", "hse06_gap_eV": 0.66, "r2scan_rvv10_gap_without_spin_orbit_coupling_eV": 0.51, "spin_orbit_coupling_included": true, "bare_ionisation_energy_eV": 2.39, "bare_electron_affinity_eV": 1.73}, "film": {"formula": "Zn3Mo2O9", "space_group": "P2_1/m", "lattice_lengths_A": [7.721, 7.091, 8.348], "face": "(10-2)", "cells_in_the_ending": 1, "outer_planes_before_relaxing": "O₃, Zn at 0.4 Å, MoO at 1.1 Å, MoO₅ at 1.7 Å (the cut goes through a plane of ZnO₆, and leaves it partly filled, with O₃)", "on_the_relaxed_bare_face": "each element's outermost atom lies at a depth of 0.0 Å for O, 0.5 Å for Zn and 0.9 Å for Mo", "note": "The lattice lengths are the unstrained crystal's, and the bare levels the strained film's.", "hse06_gap_eV": 4.4, "r2scan_rvv10_gap_without_spin_orbit_coupling_eV": 3.17, "spin_orbit_coupling_included": true, "bare_ionisation_energy_eV": 8.03, "bare_electron_affinity_eV": 3.63}, "fit": "1 cell of Zn₃Mo₂O₉(10-2) on 2 of Sr₃GeO(010), with [010] along [001], in 101.5 Å² and 240 atoms; the film is strained by +3.3% and +0.5% in the plane and −2.3% along its normal", "values": {"valence_offset_eV": -3.92, "conduction_offset_eV": -0.18, "work_of_separation_J_per_m2": 1.52, "shortest_distance_across_A": 1.89, "interface_dipole_eV": 1.72, "alignment": "staggered (type II), with the lower conduction edge in Zn₃Mo₂O₉ and the higher valence edge in Sr₃GeO"}, "standard_errors": {"valence_offset_eV": 0.2, "conduction_offset_eV": 0.2, "interface_dipole_eV": 0.2}, "definitions": {"valence_offset_eV": "The film's valence edge less the substrate's.", "conduction_offset_eV": "The film's conduction edge less the substrate's.", "work_of_separation_J_per_m2": "The energy to part the interface into two relaxed slabs, with the film still strained.", "shortest_distance_across_A": "The shortest distance between an atom of the substrate and one of the film.", "interface_dipole_eV": "How far joining raises the film's levels against the substrate's, from where a common vacuum level puts them.", "standard_errors": "Rough allowances for tied endings, a field in a slab, charge in r²SCAN's bands or a semimetal's gap on the k-mesh. They aren't statistical, and leave out the method's own error."}, "search": ["the learned potential PET-MAD, with D3's dispersion, relaxed 32 placings, and has a work of separation of 1.66 J/m² for this one", "Sr₃GeO ends, before relaxing and in one cell of its face, in Sr₂O, Sr₂Ge₂ at 2.5 Å (the cut goes through a plane of Sr₄O₂, and leaves it partly filled, with Sr₂O)", "Zn₃Mo₂O₉ ends, before relaxing and in one cell of its face, in O₃, Zn at 0.4 Å, MoO at 1.1 Å, MoO₅ at 1.7 Å (the cut goes through a plane of ZnO₆, and leaves it partly filled, with O₃)"], "other_endings": [], "bonding": "shortest distance across 1.89 Å (Zn–O, the film's atom first); contacts within 1.17 times their covalent radii and 0.7 Å of both atoms' shortest: Zn–O 2.0 per nm² at 1.89–1.94 Å, Zn–Ge 1.0 per nm² at 2.33 Å, O–Sr 11.8 per nm² at 2.43–2.88 Å, Zn–Sr 1.0 per nm² at 3.20 Å", "structure": {"cell_A": [[0.0, 7.128, 0.0], [-14.233, 0.0, 0.0], [0.0, 0.0, 60.48]], "symbols": "O Sr Sr Sr Sr Ge Ge Sr Sr O O Sr Sr Sr Sr Ge Ge Sr Sr O O Sr Sr Sr Sr Ge Ge Sr Sr O O Sr Sr Sr Sr Ge Ge Sr Sr O O Sr Sr Sr Sr Ge Ge Sr Sr O O Sr Sr Sr Sr Ge Ge Sr Sr O O Sr Sr Sr Sr Ge Ge Sr Sr O O Sr Sr Sr Sr Ge Ge Sr Sr O O Sr Sr Sr Sr Ge Ge Sr Sr O O Sr Sr Sr Sr Ge Ge Sr Sr O O O O Zn Mo O Mo O O O O O Zn Zn Zn Zn O O O O O Mo O Mo Zn O O O O O O Zn Mo O Mo O O O O O Zn Zn Zn Zn O O O O O Mo O Mo Zn O O O O O O Zn Mo O Mo O O O O O Zn Zn Zn Zn O O O O O Mo O Mo Zn O O O O O O Zn Mo O Mo O O O O O Zn Zn Zn Zn O O O O O Mo O Mo Zn O O O O O O Zn Mo O Mo O O O O O Zn Zn Zn Zn O O O O O Mo O Mo Zn O O O", "substrate_atoms": 100, "positions_from_the_learned_potential_A": [[-3.48, 3.91, 7.25], [-5.08, 5.38, 7.49], [-1.61, 5.0, 7.45], [-0.1, 0.61, 9.55], [-3.65, 2.79, 9.28], [-3.26, 6.9, 9.56], [-6.87, 3.67, 9.6], [-1.58, 5.11, 11.7], [-5.11, 5.51, 11.69], [-7.09, 0.05, 12.02], [-3.54, 3.51, 12.09], [-5.51, 2.0, 12.38], [-1.99, 1.58, 12.38], [-7.07, 6.72, 14.58], [-3.51, 3.97, 14.58], [-3.68, 0.03, 14.58], [-0.12, 3.54, 14.58], [-1.95, 1.61, 16.8], [-5.51, 1.95, 16.8], [-3.56, 3.56, 17.09], [-7.12, 0.0, 17.09], [-5.17, 5.52, 17.39], [-1.61, 5.17, 17.39], [-0.04, 0.41, 19.61], [-3.6, 3.16, 19.61], [-3.44, 7.1, 19.61], [-7.0, 3.59, 19.61], [-1.61, 5.17, 21.83], [-5.17, 5.52, 21.83], [-7.12, 0.0, 22.13], [-3.56, 3.56, 22.13], [-5.51, 1.95, 22.42], [-1.95, 1.61, 22.42], [-7.07, 6.72, 24.65], [-3.51, 3.97, 24.65], [-3.68, 0.03, 24.65], [-0.12, 3.54, 24.65], [-1.94, 1.62, 27.16], [-5.47, 1.95, 27.0], [-3.57, 3.56, 27.1], [-7.13, 7.11, 27.26], [-5.1, 5.45, 27.67], [-1.65, 5.17, 27.63], [-13.93, 0.5, 30.18], [-3.92, 2.82, 30.46], [-3.25, 6.98, 29.74], [-7.02, 3.53, 29.57], [-1.3, 4.86, 31.85], [-4.77, 5.94, 32.29], [-3.41, 4.0, 32.48], [-10.59, 3.91, 7.25], [-12.19, 5.38, 7.49], [-8.72, 5.0, 7.45], [-7.22, 0.61, 9.55], [-10.77, 2.79, 9.28], [-10.38, 6.9, 9.56], [-13.99, 3.67, 9.6], [-8.7, 5.11, 11.7], [-12.23, 5.51, 11.69], [-14.21, 0.05, 12.02], [-10.65, 3.51, 12.09], [-12.63, 2.0, 12.38], [-9.1, 1.58, 12.38], [-14.19, 6.72, 14.58], [-10.63, 3.97, 14.58], [-10.79, 0.03, 14.58], [-7.23, 3.54, 14.58], [-9.07, 1.61, 16.8], [-12.62, 1.95, 16.8], [-10.67, 3.56, 17.09], [0.0, 0.0, 17.09], [-12.28, 5.52, 17.39], [-8.72, 5.17, 17.39], [-7.16, 0.41, 19.61], [-10.72, 3.16, 19.61], [-10.56, 7.1, 19.61], [-14.12, 3.59, 19.61], [-8.72, 5.17, 21.83], [-12.28, 5.52, 21.83], [0.0, 0.0, 22.13], [-10.67, 3.56, 22.13], [-12.62, 1.95, 22.42], [-9.07, 1.61, 22.42], [-14.19, 6.72, 24.65], [-10.63, 3.97, 24.65], [-10.79, 0.03, 24.65], [-7.23, 3.54, 24.65], [-9.07, 1.59, 26.86], [-12.67, 1.92, 26.91], [-10.64, 3.56, 27.03], [-0.0, 7.12, 27.11], [-12.42, 5.49, 27.32], [-8.65, 5.13, 27.34], [-7.47, 0.3, 29.8], [-10.74, 3.47, 29.5], [-10.7, 6.95, 29.38], [-13.97, 3.55, 29.52], [-8.28, 3.2, 32.49], [-11.64, 4.67, 32.68], [-10.48, 2.91, 31.71], [-8.57, 2.82, 53.23], [-12.71, 4.38, 53.15], [-12.71, 1.27, 53.14], [-12.8, 6.39, 52.71], [-13.11, 2.83, 52.34], [-0.61, 2.83, 52.09], [-7.84, 2.83, 51.71], [-0.3, 6.39, 51.9], [-11.15, 6.38, 51.7], [-4.01, 2.83, 51.53], [-6.85, 4.37, 51.55], [-6.85, 1.29, 51.54], [-7.04, 6.39, 51.14], [-4.67, 1.15, 51.07], [-4.67, 4.51, 51.07], [-2.18, 2.82, 50.95], [-2.5, 4.96, 50.71], [-2.51, 0.69, 50.72], [-5.16, 6.39, 50.77], [-12.32, 2.83, 50.75], [-9.16, 2.83, 50.52], [-1.47, 6.39, 50.57], [-8.7, 6.4, 50.24], [-10.46, 6.39, 50.1], [-10.82, 2.83, 49.52], [-1.12, 2.82, 49.26], [-11.0, 4.96, 49.21], [-11.01, 0.7, 49.22], [-5.05, 4.29, 49.01], [-5.02, 1.37, 49.0], [-0.57, 6.41, 49.05], [-5.14, 6.39, 48.79], [-5.57, 2.83, 48.15], [-7.33, 2.82, 48.1], [-0.38, 2.83, 47.68], [-6.76, 6.41, 47.71], [-3.57, 6.37, 47.67], [-10.69, 2.82, 47.53], [-13.57, 4.27, 47.47], [-13.59, 1.41, 47.45], [-13.86, 6.38, 47.33], [-11.35, 1.05, 47.11], [-11.35, 4.61, 47.11], [-8.84, 2.83, 46.89], [-9.12, 4.95, 46.74], [-9.12, 0.68, 46.76], [-12.01, 6.4, 46.69], [-4.89, 2.85, 46.54], [-1.7, 2.82, 46.51], [-8.09, 6.39, 46.54], [-1.16, 6.42, 46.1], [-2.92, 6.39, 46.04], [-3.3, 2.83, 45.42], [-7.83, 2.8, 45.22], [-3.5, 4.96, 45.15], [-3.48, 0.69, 45.15], [-11.69, 4.27, 45.01], [-11.7, 1.4, 45.01], [-7.36, 6.42, 44.94], [-11.89, 6.39, 44.74], [-12.26, 2.83, 44.12], [-14.02, 2.79, 44.06], [-7.1, 2.83, 43.62], [-13.48, 6.41, 43.65], [-10.29, 6.37, 43.61], [-3.18, 2.82, 43.47], [-6.06, 4.27, 43.41], [-6.07, 1.41, 43.39], [-6.35, 6.38, 43.27], [-3.84, 1.05, 43.05], [-3.84, 4.61, 43.05], [-1.33, 2.83, 42.83], [-1.61, 4.95, 42.68], [-1.61, 0.68, 42.7], [-4.49, 6.4, 42.63], [-11.61, 2.85, 42.48], [-8.42, 2.82, 42.45], [-0.57, 6.39, 42.47], [-7.89, 6.42, 42.04], [-9.64, 6.39, 41.98], [-10.02, 2.83, 41.36], [-0.31, 2.8, 41.16], [-10.22, 4.96, 41.09], [-10.2, 0.69, 41.09], [-4.18, 4.27, 40.95], [-4.19, 1.4, 40.95], [-14.08, 6.42, 40.88], [-4.37, 6.39, 40.68], [-4.75, 2.83, 40.06], [-6.51, 2.79, 40.0], [-13.82, 2.83, 39.56], [-5.97, 6.41, 39.58], [-2.78, 6.37, 39.55], [-9.9, 2.82, 39.41], [-12.78, 4.27, 39.35], [-12.79, 1.41, 39.33], [-13.07, 6.38, 39.21], [-10.56, 1.05, 38.99], [-10.56, 4.61, 38.99], [-8.05, 2.83, 38.76], [-8.33, 4.95, 38.62], [-8.33, 0.68, 38.64], [-11.21, 6.4, 38.57], [-4.1, 2.85, 38.42], [-0.88, 2.86, 38.33], [-7.3, 6.38, 38.44], [-0.3, 6.27, 37.91], [-2.07, 6.34, 37.95], [-2.55, 2.89, 37.34], [-6.98, 2.81, 37.12], [-2.68, 4.96, 37.04], [-2.56, 0.71, 37.1], [-10.64, 4.41, 36.81], [-10.95, 1.45, 36.86], [-6.57, 6.32, 36.82], [-10.93, 6.49, 36.59], [-11.38, 2.98, 36.05], [-13.15, 3.14, 36.06], [-6.06, 2.6, 35.66], [-12.26, 6.2, 35.02], [-9.26, 7.03, 35.43], [-2.44, 2.76, 35.32], [-5.19, 4.12, 35.2], [-4.92, 1.24, 35.69], [-5.25, 6.26, 35.48], [-2.87, 0.83, 35.13], [-3.26, 4.29, 34.42], [-0.58, 2.97, 35.29], [-0.59, 4.84, 34.32], [-0.61, 0.76, 34.82], [-3.6, 6.31, 34.43], [-10.89, 2.96, 34.39], [-7.22, 2.17, 34.4], [-13.91, 6.44, 34.36], [-6.71, 6.3, 33.94], [-8.46, 6.72, 33.9], [-10.45, 1.08, 31.31], [-9.29, 5.28, 33.28], [-8.73, 0.74, 32.54], [-13.67, 6.52, 32.55]], "relaxed_positions_A": [[-3.48, 3.91, 7.25], [-5.08, 5.38, 7.49], [-1.61, 5.0, 7.45], [-0.1, 0.61, 9.55], [-3.65, 2.79, 9.28], [-3.26, 6.9, 9.56], [-6.87, 3.67, 9.6], [-1.58, 5.11, 11.7], [-5.11, 5.51, 11.69], [-7.09, 0.05, 12.02], [-3.54, 3.51, 12.09], [-5.51, 2.0, 12.38], [-1.99, 1.58, 12.38], [-7.07, 6.72, 14.58], [-3.51, 3.97, 14.58], [-3.68, 0.03, 14.58], [-0.12, 3.54, 14.58], [-1.95, 1.61, 16.8], [-5.51, 1.95, 16.8], [-3.56, 3.56, 17.09], [-7.12, 0.0, 17.09], [-5.17, 5.52, 17.39], [-1.61, 5.17, 17.39], [-0.04, 0.41, 19.61], [-3.6, 3.16, 19.61], [-3.44, 7.1, 19.61], [-7.0, 3.59, 19.61], [-1.61, 5.17, 21.83], [-5.17, 5.52, 21.83], [-7.12, 0.0, 22.13], [-3.56, 3.56, 22.13], [-5.51, 1.95, 22.42], [-1.95, 1.61, 22.42], [-7.07, 6.72, 24.65], [-3.51, 3.97, 24.65], [-3.68, 0.03, 24.65], [-0.12, 3.54, 24.65], [-1.87, 1.68, 27.12], [-5.41, 1.89, 26.97], [-3.57, 3.56, 27.11], [-7.13, 7.1, 27.25], [-5.16, 5.41, 27.59], [-1.7, 5.22, 27.56], [-13.93, 0.44, 30.09], [-3.91, 2.88, 30.35], [-3.29, 6.99, 29.69], [-7.05, 3.53, 29.49], [-1.31, 4.84, 31.76], [-4.8, 5.95, 32.21], [-3.44, 4.02, 32.43], [-10.59, 3.91, 7.25], [-12.19, 5.38, 7.49], [-8.72, 5.0, 7.45], [-7.22, 0.61, 9.55], [-10.77, 2.79, 9.28], [-10.38, 6.9, 9.56], [-13.99, 3.67, 9.6], [-8.7, 5.11, 11.7], [-12.23, 5.51, 11.69], [-14.21, 0.05, 12.02], [-10.65, 3.51, 12.09], [-12.63, 2.0, 12.38], [-9.1, 1.58, 12.38], [-14.19, 6.72, 14.58], [-10.63, 3.97, 14.58], [-10.79, 0.03, 14.58], [-7.23, 3.54, 14.58], [-9.07, 1.61, 16.8], [-12.62, 1.95, 16.8], [-10.67, 3.56, 17.09], [0.0, 0.0, 17.09], [-12.28, 5.52, 17.39], [-8.72, 5.17, 17.39], [-7.16, 0.41, 19.61], [-10.72, 3.16, 19.61], [-10.56, 7.1, 19.61], [-14.12, 3.59, 19.61], [-8.72, 5.17, 21.83], [-12.28, 5.52, 21.83], [0.0, 0.0, 22.13], [-10.67, 3.56, 22.13], [-12.62, 1.95, 22.42], [-9.07, 1.61, 22.42], [-14.19, 6.72, 24.65], [-10.63, 3.97, 24.65], [-10.79, 0.03, 24.65], [-7.23, 3.54, 24.65], [-9.0, 1.66, 26.86], [-12.58, 1.84, 26.88], [-10.65, 3.56, 27.03], [-0.0, 7.11, 27.13], [-12.47, 5.42, 27.28], [-8.72, 5.19, 27.28], [-7.45, 0.23, 29.78], [-10.71, 3.52, 29.49], [-10.69, 6.99, 29.28], [-13.99, 3.53, 29.44], [-8.26, 3.2, 32.4], [-11.67, 4.68, 32.63], [-10.47, 2.92, 31.7], [-8.59, 2.82, 53.15], [-12.74, 4.38, 53.07], [-12.74, 1.28, 53.06], [-12.83, 6.39, 52.63], [-13.13, 2.83, 52.25], [-0.64, 2.83, 52.0], [-7.87, 2.83, 51.63], [-0.33, 6.39, 51.81], [-11.18, 6.39, 51.62], [-4.03, 2.83, 51.45], [-6.88, 4.37, 51.47], [-6.87, 1.3, 51.46], [-7.07, 6.39, 51.06], [-4.7, 1.15, 50.99], [-4.69, 4.52, 50.99], [-2.2, 2.83, 50.87], [-2.53, 4.97, 50.63], [-2.53, 0.69, 50.64], [-5.18, 6.4, 50.69], [-12.34, 2.84, 50.67], [-9.18, 2.84, 50.44], [-1.49, 6.4, 50.49], [-8.72, 6.4, 50.15], [-10.48, 6.39, 50.02], [-10.85, 2.83, 49.43], [-1.15, 2.83, 49.18], [-11.02, 4.96, 49.13], [-11.03, 0.7, 49.13], [-5.07, 4.29, 48.93], [-5.05, 1.37, 48.92], [-0.59, 6.41, 48.97], [-5.17, 6.4, 48.7], [-5.6, 2.83, 48.07], [-7.35, 2.82, 48.02], [-0.4, 2.84, 47.6], [-6.79, 6.41, 47.62], [-3.6, 6.38, 47.59], [-10.72, 2.83, 47.45], [-13.6, 4.27, 47.39], [-13.61, 1.41, 47.37], [-13.88, 6.38, 47.25], [-11.38, 1.05, 47.03], [-11.37, 4.61, 47.02], [-8.87, 2.84, 46.8], [-9.14, 4.95, 46.66], [-9.14, 0.68, 46.68], [-12.03, 6.4, 46.61], [-4.92, 2.85, 46.46], [-1.72, 2.83, 46.43], [-8.11, 6.39, 46.45], [-1.19, 6.42, 46.01], [-2.95, 6.39, 45.96], [-3.32, 2.83, 45.34], [-7.85, 2.81, 45.14], [-3.52, 4.96, 45.07], [-3.51, 0.69, 45.07], [-11.71, 4.27, 44.92], [-11.73, 1.41, 44.93], [-7.38, 6.42, 44.85], [-11.91, 6.39, 44.66], [-12.29, 2.83, 44.04], [-14.04, 2.79, 43.97], [-7.12, 2.84, 43.54], [-13.51, 6.41, 43.56], [-10.32, 6.38, 43.53], [-3.2, 2.83, 43.39], [-6.08, 4.27, 43.33], [-6.1, 1.41, 43.31], [-6.37, 6.38, 43.19], [-3.86, 1.05, 42.97], [-3.86, 4.61, 42.96], [-1.35, 2.84, 42.74], [-1.63, 4.95, 42.6], [-1.63, 0.68, 42.62], [-4.52, 6.4, 42.55], [-11.64, 2.85, 42.4], [-8.44, 2.83, 42.37], [-0.6, 6.39, 42.39], [-7.91, 6.42, 41.95], [-9.67, 6.39, 41.89], [-10.04, 2.83, 41.28], [-0.34, 2.81, 41.08], [-10.24, 4.96, 41.01], [-10.23, 0.69, 41.0], [-4.2, 4.27, 40.86], [-4.22, 1.41, 40.87], [-14.1, 6.42, 40.79], [-4.4, 6.39, 40.6], [-4.77, 2.83, 39.98], [-6.53, 2.79, 39.91], [-13.84, 2.84, 39.48], [-6.0, 6.41, 39.5], [-2.8, 6.38, 39.47], [-9.92, 2.83, 39.32], [-12.8, 4.27, 39.27], [-12.82, 1.41, 39.25], [-13.09, 6.38, 39.13], [-10.58, 1.05, 38.91], [-10.58, 4.61, 38.9], [-8.07, 2.84, 38.68], [-8.35, 4.95, 38.54], [-8.35, 0.68, 38.56], [-11.24, 6.4, 38.49], [-4.13, 2.85, 38.34], [-0.98, 2.85, 38.36], [-7.32, 6.38, 38.35], [-0.32, 6.28, 37.85], [-2.09, 6.34, 37.86], [-2.56, 2.88, 37.2], [-6.97, 2.82, 37.1], [-2.71, 4.95, 36.97], [-2.58, 0.69, 37.01], [-10.73, 4.38, 36.77], [-11.0, 1.44, 36.83], [-6.59, 6.33, 36.75], [-10.98, 6.49, 36.47], [-11.57, 2.96, 36.07], [-13.33, 3.07, 36.26], [-6.09, 2.61, 35.6], [-12.3, 6.18, 35.0], [-9.3, 6.98, 35.38], [-2.45, 2.76, 35.24], [-5.22, 4.12, 35.15], [-4.96, 1.25, 35.63], [-5.29, 6.28, 35.35], [-2.83, 0.83, 34.98], [-3.27, 4.28, 34.34], [-0.54, 2.89, 35.01], [-0.51, 4.76, 34.23], [-0.63, 0.82, 34.69], [-3.62, 6.3, 34.38], [-11.29, 2.93, 34.36], [-7.27, 2.21, 34.38], [-13.94, 6.44, 34.27], [-6.73, 6.29, 33.86], [-8.49, 6.69, 33.84], [-10.5, 1.08, 31.26], [-9.32, 5.25, 33.23], [-8.77, 0.72, 32.5], [-13.73, 6.52, 32.45]], "largest_force_eV_per_A": 0.067}, "notes_on_the_results": {"warnings": ["Alone, the slab of Sr₃GeO has states deep in its gap, as a face that isn't fully reconstructed does. Its bare levels, the dipole and the work may therefore be far from a real surface's, and so may the line-up where the crystals hardly bond.", "Zn₃Mo₂O₉'s bare levels, and so the dipole, are those of its partly filled plane, and may be far from a real surface's. So may the line-up, where the crystals hardly bond.", "In r²SCAN's narrower gaps the two crystals' bands overlap, so charge that passes between them may make the offsets too small.", "The joined cell has rearranged, moving an atom of Sr in Sr₃GeO by 2.1 Å and an atom of Zn in Zn₃Mo₂O₉ by 2.9 Å, and another search could end elsewhere.", "The crystals have begun to react or mix, and the values include that. These atoms have lost at least half of their shortest bonds to their own crystal, and are bonded to the other: 2 O of Zn₃Mo₂O₉ (from Zn to Sr) and 1 Zn of Zn₃Mo₂O₉ (from O to O).", "Alone, the slab of Sr₃GeO has rearranged, moving an atom of Sr by 2.2 Å, much as in the joined cell. Its bare levels are that slab's, and the work is measured against it."]}, "run_times": ["structure search with the learned potential PET-MAD and D3 (240 atoms): 960 s on 16 vCPUs (Intel Xeon).", "r²SCAN+rVV10 potentials and edges of a bulk crystal in our DFT code, 2 runs (20 to 28 atoms): 9 s each on 16 vCPUs (AMD EPYC).", "HSE06 band edges of a bulk crystal in our DFT code, 2 runs (20 to 28 atoms): 9 to 12 s each on 60 vCPUs (AMD EPYC).", "r²SCAN+rVV10 relaxation of a slab in our DFT code, 2 runs (140 to 240 atoms): 131 to 3,485 s each on 16 vCPUs (Intel Xeon).", "r²SCAN+rVV10 single point of a slab in our DFT code (240 atoms): 401 s on 60 vCPUs (Intel Xeon).", "r²SCAN+rVV10 relaxation of a slab in our DFT code (100 atoms): 988 s on 16 vCPUs (Intel Xeon).", "r²SCAN+rVV10 single point of a slab in our DFT code (100 atoms): 812 s on 16 vCPUs (Intel Xeon).", "r²SCAN+rVV10 single point of a slab in our DFT code (140 atoms): 190 s on 16 vCPUs (Intel Xeon)."]}